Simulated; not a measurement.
{"subject": "Segregation of Ni to the Σ5 (210)[001] symmetric tilt boundary of Cu (fcc)", "series": ["Guests at the Σ5 (210)[001] symmetric tilt boundary of Cu (fcc), in which the guest changes", "Ni at the grain boundaries of Cu (fcc), in which the boundary changes", "Ni at the Σ5 (210)[001] symmetric tilt boundary of fcc metals, in which the host changes"], "method": "Plane-wave PAW r²SCAN, at a cutoff of 480 eV, with no spin–orbit coupling, zero-point energy or entropy. The periodic cell has 180 sites and one guest for every 0.86 nm² of the boundary, 8.8 Å from its images. Its size is fixed, and its second boundary, whose atoms are held, is 12.3 Å away. The learned potential PET-MAD proposed forms at the boundary from 20 starts. r²SCAN relaxed 6 of those forms, mostly the likeliest to be lowest. The perfect crystal, in a cell of 108 sites, was searched likewise. The starts had the guest both on sites and in holes, and an atom that it replaces goes to the perfect crystal. A guest beside a vacancy wasn't tried, and a large one may lie lower there. Relaxations ran to 0.015 eV/Å, looser than the program's default, on 4 k-points with a Gaussian smearing of 0.25 eV. Each energy is a single point on 27 k-points, at a smearing of 0.15 eV, with a search for lower electronic states, extrapolated to no smearing. In those the program solves a few k-points and interpolates to the rest, which isn't its default, and the search's trials take a coarser mesh. The other cells' meshes are about as dense. The other methods are such single points on r²SCAN's lowest structures, scaled to their own volume of Cu: PBEsol (360 eV, lengths × 0.9964) and RPBE (360 eV, lengths × 1.0269). Neighbours are an element's atoms up to 1.25 times as far as its nearest. A segregation energy is a form's energy less that of the guest's lowest form in the perfect crystal, so a negative one means that the boundary binds it. Whether the guest would dissolve or precipitate isn't tested.", "known_errors": "In our tests on 14 cases in metals, twice the area moved the lowest segregation energy by 0.04 eV on average (6% of the mean size, and at most 0.20 eV), and the change in the work of separation by 0.05 eV on average (5% of the mean size, and at most 0.39 eV). Harder searches on other potentials found a form over 0.05 eV lower, in the bulk or at the boundary, in none of 40 random cases, and on the faces in 1 of 40.", "lab_check": "This sort missed its lab check, of segregation energies in metals. Differences between guests' enthalpies in one metal were off by 0.43 eV, or 139% of their measured size. The median of three of our higher-energy boundaries stood for a polycrystal. Ours is the lowest site's energy at 0 K, while a measurement is made hot, and averages over many sites.", "clean_boundary": {"method": "r²SCAN", "crystal": "fcc", "sigma": 5, "disorientation_deg": 36.87, "energy_J_m2": 0.999, "excess_volume_A": 0.35, "work_of_separation_J_m2": 2.86, "roomiest_hole_radius_A": 2.02, "roomiest_hole_radius_in_the_bulk_A": 1.79, "repeat_in_coincidence_cells": 1, "found_by": "A search of 1,082 trials on interatomic potentials, ranked by the learned PET-MAD, varied the grains' slide, the boundary's number of atoms and its repeat, at the crystal's composition. r²SCAN relaxed the lowest candidates, and this is the lowest of those that ended soundly, or the simplest that ties with it."}, "in_the_perfect_crystal": [{"form": "in place of Cu", "r²SCAN": {"site_without_the_guest": {"neighbours": "12 Cu at a mean 2.53 Å", "Voronoi_volume_A3": 11.4}, "guest_to_neighbours_A": {"Cu": [2.51, 2.51, 2.52, 2.52, 2.52, 2.52, 2.52, 2.52, 2.52, 2.52, 2.52, 2.52]}, "guest_Voronoi_volume_A3": 11.3, "largest_move_of_the_host_A": 0.01, "guest_Bader_charge_e": -0.08}}], "at_the_boundary": [{"form": "in place of Cu, 3.4 Å from the plane (the tightest site)", "such_places_per_nm2": 13.99, "r²SCAN": {"site_without_the_guest": {"neighbours": "12 Cu at a mean 2.53 Å", "Voronoi_volume_A3": 11.4}, "guest_to_neighbours_A": {"Cu": [2.4, 2.49, 2.49, 2.5, 2.5, 2.5, 2.5, 2.52, 2.55, 2.55, 2.59, 2.59]}, "guest_Voronoi_volume_A3": 11.2, "largest_move_of_the_host_A": 0.06, "guest_Bader_charge_e": -0.08, "segregation_energy_eV": 0.0}}, {"form": "in place of Cu, 2.6 Å from the plane", "such_places_per_nm2": 13.99, "r²SCAN": {"site_without_the_guest": {"neighbours": "12 Cu at a mean 2.53 Å", "Voronoi_volume_A3": 11.5}, "guest_to_neighbours_A": {"Cu": [2.42, 2.42, 2.5, 2.5, 2.51, 2.52, 2.52, 2.53, 2.55, 2.55, 2.57, 2.64]}, "guest_Voronoi_volume_A3": 11.3, "largest_move_of_the_host_A": 0.06, "guest_Bader_charge_e": -0.08, "segregation_energy_eV": 0.05}}, {"form": "in place of Cu, 1.7 Å from the plane", "such_places_per_nm2": 13.99, "r²SCAN": {"site_without_the_guest": {"neighbours": "11 Cu at a mean 2.55 Å", "Voronoi_volume_A3": 12.5}, "guest_to_neighbours_A": {"Cu": [2.43, 2.44, 2.46, 2.51, 2.51, 2.54, 2.57, 2.57, 2.57, 2.59, 2.59]}, "guest_Voronoi_volume_A3": 12.2, "largest_move_of_the_host_A": 0.08, "guest_Bader_charge_e": -0.05, "segregation_energy_eV": 0.09}}, {"form": "in place of Cu, 1.1 Å from the plane", "such_places_per_nm2": 13.99, "r²SCAN": {"site_without_the_guest": {"neighbours": "10 Cu at a mean 2.49 Å", "Voronoi_volume_A3": 11.8}, "guest_to_neighbours_A": {"Cu": [2.25, 2.4, 2.42, 2.42, 2.44, 2.44, 2.46, 2.6, 2.6, 2.67]}, "guest_Voronoi_volume_A3": 11.6, "largest_move_of_the_host_A": 0.07, "guest_Bader_charge_e": -0.13, "segregation_energy_eV": 0.13}}, {"form": "in place of Cu, on the plane (the roomiest site)", "such_places_per_nm2": 7.0, "r²SCAN": {"site_without_the_guest": {"neighbours": "12 Cu at a mean 2.63 Å", "Voronoi_volume_A3": 13.3}, "guest_to_neighbours_A": {"Cu": [2.59, 2.59, 2.59, 2.59, 2.6, 2.6, 2.6, 2.6, 2.64, 2.64, 2.69, 2.7]}, "guest_Voronoi_volume_A3": 13.1, "largest_move_of_the_host_A": 0.05, "guest_Bader_charge_e": -0.04, "segregation_energy_eV": 0.19}}, {"form": "on a site of Cu, whose atom it has pushed into a hole, 1.7 Å from the plane", "such_places_per_nm2": 13.99, "r²SCAN": {"site_without_the_guest": {"neighbours": "11 Cu at a mean 2.55 Å", "Voronoi_volume_A3": 12.5}, "guest_off_that_site_A": 0.32, "guest_to_neighbours_A": {"Cu": [2.25, 2.4, 2.43, 2.44, 2.44, 2.47, 2.48, 2.52, 2.67, 2.68, 2.77, 2.77]}, "guest_Voronoi_volume_A3": 11.2, "largest_move_of_the_host_but_for_the_pushed_atom_A": 0.32, "guest_Bader_charge_e": -0.09, "segregation_energy_eV": 0.31}}], "lowest_form": {"segregation_energy_eV": {"r²SCAN": 0.0, "PBEsol": 0.01, "RPBE": 0.0}, "agreement": "In r²SCAN, PBEsol and RPBE the value is within 0.05 eV of zero."}, "cohesion": {"method": "The cell is parted at the weakest cut that was found for the clean boundary (others may be as weak) by 13 Å of vacuum, with a dipole correction, and relaxed. The change in the work of separation is the guest's energy on the faces less that in its lowest form at the boundary (Rice and Wang's measure), so a positive one strengthens it and a negative one embrittles it. This is ideal brittle parting, with no plasticity, and it matters only as far as the guest gathers there. r²SCAN relaxed 3 of the potential's forms on the faces.", "lab_check": "This sort passed its lab check, of the sign of a guest's effect on cohesion in metals. Most of those measurements are loose, and the size of the change is unchecked.", "with_the_guest_in_its_lowest_form_on_or_just_under_either_face": {"form": "in place of Cu, 2.3 Å beneath the outermost plane of a face", "r²SCAN": {"site_without_the_guest": {"neighbours": "12 Cu at a mean 2.52 Å", "Voronoi_volume_A3": 11.3}, "guest_to_neighbours_A": {"Cu": [2.39, 2.5, 2.5, 2.5, 2.51, 2.51, 2.51, 2.51, 2.52, 2.52, 2.55, 2.56]}, "guest_Voronoi_volume_A3": 11.1, "largest_move_of_the_host_A": 0.02, "guest_Bader_charge_e": -0.06, "change_in_work_function_eV": -0.03, "segregation_energy_eV": 0.01}, "change_in_work_of_separation_eV_per_guest": {"r²SCAN": 0.01, "PBEsol": 0.01, "RPBE": 0.01}, "at_this_coverage": {"r²SCAN": {"J_m2": 0.0, "percent_of_the_clean_work": 0.1}}, "agreement": "In r²SCAN, PBEsol and RPBE the value is within 0.05 eV of zero."}, "with_the_guest_left_where_that_cut_finds_it": "the same form"}, "structure": {"about": "The lowest form at the boundary, relaxed in r²SCAN, in Å, from the guest outwards. The boundary is normal to z.", "cell": [[10.727, 0.0, 0.0], [3.576, 7.995, 0.0], [0.0, 0.0, 24.686]], "atoms": "Ni 0.00 0.00 0.00; Cu 0.00 -0.79 2.26; Cu -1.78 1.58 -0.75; Cu 1.78 1.58 -0.75; Cu 0.00 2.35 0.83; Cu -1.78 -0.81 -1.56; Cu 1.78 -0.81 -1.56; Cu 0.00 0.79 -2.37; Cu 0.00 -2.40 -0.75; Cu -1.78 -1.63 0.83; Cu 1.78 -1.63 0.84; Cu 1.77 0.79 1.71; Cu -1.78 0.80 1.71; Cu 0.00 -1.61 -3.16; Cu 0.00 3.19 -1.57; Cu -3.58 0.00 0.00; Cu 3.58 0.00 0.00; Cu 0.00 -3.20 1.73; Cu 0.00 1.66 3.40; Cu 3.57 -0.79 2.27; Cu -3.57 -0.79 2.27; Cu 1.78 3.20 2.27; Cu -1.78 3.21 2.27; Cu -1.78 2.39 -3.15; Cu 1.79 2.39 -3.15; Cu -1.78 0.00 -3.97; Cu 1.79 0.00 -3.97; Cu 3.57 2.36 0.84; Cu -3.57 0.79 -2.38; Cu -3.57 2.36 0.84; Cu 3.57 0.79 -2.38; Cu -1.78 -3.20 -2.38; Cu 1.79 -3.20 -2.38; Cu 1.79 -3.99 0.00; Cu -3.57 -2.41 -0.75; Cu -1.79 -3.99 0.00; Cu 3.57 -2.41 -0.75; Cu 1.78 -2.34 3.40; Cu -1.79 -2.34 3.40; Cu 0.00 -0.79 4.53; Cu -3.57 -1.60 -3.15; Cu 3.57 -1.60 -3.15; Cu -3.57 3.19 -1.56; Cu 3.57 3.19 -1.56; Cu 0.00 1.60 -4.78; Cu -3.57 -3.20 1.72; Cu 3.57 -3.20 1.72; Cu 3.57 1.66 3.40; Cu -3.57 1.66 3.40; Cu -1.79 0.80 5.08; Cu 1.79 0.80 5.08; Cu 0.00 -0.82 -5.53; Cu -1.78 -2.40 -4.78; Cu 1.79 -2.40 -4.78; Cu 5.36 1.59 -0.75; Cu -5.36 -0.81 -1.56; Cu -5.36 -1.63 0.84; Cu 5.36 0.80 1.73; Cu -3.58 -0.78 4.53; Cu 3.58 -0.78 4.53; Cu 1.79 3.21 4.53; Cu -1.79 3.22 4.53; Cu 0.00 -3.19 5.08; Cu -3.57 1.60 -4.78; Cu 3.58 1.60 -4.78; Cu 0.00 2.37 5.96; Cu -1.79 -1.63 5.96; Cu 1.79 -1.63 5.96; Cu -1.78 3.18 -5.53; Cu 1.79 3.18 -5.53; Cu -3.57 -0.82 -5.53; Cu 3.58 -0.82 -5.53; Cu 5.36 3.21 2.27; Cu 5.37 2.39 -3.15; Cu -5.36 0.00 -3.97; Cu -3.57 -4.00 -3.97; Cu -3.57 4.00 -3.97; Cu -1.78 0.82 -6.37; Cu 3.58 4.00 -3.97; Cu 1.79 0.82 -6.38; Cu -5.36 -3.20 -2.38; Cu -5.36 -3.99 0.00; Cu -5.36 -2.33 3.40; Cu 0.00 0.01 6.80; Cu 3.58 -3.19 5.08; Cu -3.58 -3.19 5.08; Cu 0.00 -3.18 -6.38; Cu -3.58 2.37 5.96; Cu 3.58 2.37 5.96; Cu 5.36 0.81 5.07; Cu -5.36 -2.40 -4.78; Cu 0.00 2.38 -7.27; Cu -1.78 -1.61 -7.27; Cu 1.79 -1.61 -7.27; Cu -3.58 0.01 6.81; Cu 3.58 0.01 6.81; Cu 5.36 3.21 4.53; Cu 0.00 -0.03 -7.80; Cu -1.79 1.59 7.56; Cu 1.79 1.59 7.56; Cu 0.00 -2.41 7.56; Cu -3.57 -3.18 -6.37; Cu 3.58 -3.18 -6.37; Cu -1.79 -3.99 6.81; Cu 1.79 -3.99 6.81; Cu -5.36 -1.63 5.97; Cu 5.37 3.18 -5.53; Cu 5.37 0.82 -6.37; Cu -3.57 2.38 -7.27; Cu 3.58 2.38 -7.27; Cu -3.57 -0.03 -7.80; Cu 3.58 -0.03 -7.80; Cu -1.79 -0.81 8.37; Cu 1.79 -0.81 8.37; Cu -3.57 -2.41 7.56; Cu 3.58 -2.41 7.56; Cu -1.78 3.97 -7.80; Cu 1.79 3.97 -7.80; Cu 0.00 3.19 8.37; Cu -5.36 -1.61 -7.27; Cu 0.00 0.80 9.19; Cu -1.78 1.52 -8.94; Cu 1.79 1.52 -8.94; Cu 0.00 -2.48 -8.94; Cu 5.36 1.59 7.56; Cu -5.36 -3.99 6.81; Cu -3.57 3.19 8.37; Cu 3.58 3.19 8.37; Cu -3.57 0.80 9.19; Cu -1.79 -3.20 9.19; Cu 3.58 0.80 9.19; Cu 1.79 -3.20 9.19; Cu -3.57 -2.48 -8.94; Cu 3.58 -2.48 -8.94; Cu -5.36 -0.81 8.37; Cu 0.00 -0.03 -10.07; Cu 0.00 -1.61 9.96; Cu 5.37 3.97 -7.80; Cu -1.79 2.39 9.96; Cu 1.79 2.39 9.96; Cu 5.37 1.52 -8.94; Cu -3.57 -0.03 -10.07; Cu 3.58 -0.03 -10.07; Cu -3.57 -1.61 9.96; Cu 3.58 -1.61 9.96; Cu 0.00 2.38 -10.61; Cu -1.78 -1.61 -10.61; Cu 1.79 -1.61 -10.61; Cu -1.79 0.00 10.78; Cu 1.79 0.00 10.78; Cu -1.78 3.97 -10.07; Cu 1.79 3.97 -10.07; Cu -5.36 -3.20 9.19; Cu -3.57 2.38 -10.61; Cu 3.58 2.38 -10.61; Cu 0.00 4.00 10.78; Cu 5.37 2.39 9.96; Cu -1.78 0.82 -11.50; Cu 1.79 0.82 -11.50; Cu 0.00 1.60 11.59; Cu 0.00 -3.18 -11.50; Cu -1.78 -2.40 11.59; Cu 1.79 -2.40 11.59; Cu -5.36 -1.61 -10.61; Cu -5.36 0.00 10.78; Cu -3.57 4.00 10.78; Cu 3.58 4.00 10.78; Cu 5.37 3.97 -10.07; Cu -3.57 1.60 11.59; Cu 3.58 1.60 11.59; Cu 0.00 -0.82 -12.34; Cu -3.57 -3.18 -11.50; Cu 3.58 -3.18 -11.50; Cu 5.37 0.82 -11.50; Cu -1.78 3.18 -12.34; Cu 1.79 3.18 -12.34; Cu -3.57 -0.82 -12.34; Cu 3.58 -0.82 -12.34; Cu -5.36 -2.40 11.59; Cu 5.37 3.18 -12.34"}, "run_times": ["relaxations with the learned potential PET-MAD, which propose the guest's sites, 3 runs (108 to 180 atoms): 90 to 167 s each on 16 vCPUs (AMD EPYC, Intel Xeon).", "r²SCAN relaxation, 4 runs (108 to 109 atoms): 104 to 298 s each on 8 vCPUs (AMD EPYC).", "r²SCAN single point, with a search for lower electronic states, in the DFT code, 9 runs (108 to 181 atoms): 27 to 69 s each on one H200.", "PBEsol stresses of the perfect crystal, for its lattice, in the DFT code (1 atoms): 4 s on 16 vCPUs (AMD EPYC).", "PBEsol single point, with a search for lower electronic states, in the DFT code, 2 runs (108 atoms): 322 to 393 s each on 8 vCPUs (AMD EPYC).", "RPBE stresses of the perfect crystal, for its lattice, in the DFT code (1 atoms): 5 s on 16 vCPUs (AMD EPYC).", "RPBE single point, with a search for lower electronic states, in the DFT code, 2 runs (108 atoms): 355 to 446 s each on 8 vCPUs (AMD EPYC).", "r²SCAN relaxation, 8 runs (180 to 181 atoms): 147 to 457 s each on 16 vCPUs (AMD EPYC).", "r²SCAN relaxation, 2 runs (180 atoms): 13 to 15 s each on one H200.", "r²SCAN single point, with a search for lower electronic states, in the DFT code (180 atoms): 844 s on 16 vCPUs (AMD EPYC).", "r²SCAN single point, with a search for lower electronic states, in the DFT code, 2 runs (180 atoms): 53 to 88 s each on one H100.", "PBEsol single point, with a search for lower electronic states, in the DFT code, 4 runs (180 atoms): 28 to 50 s each on one H200.", "RPBE single point, with a search for lower electronic states, in the DFT code (180 atoms): 37 s on one H100.", "RPBE single point, with a search for lower electronic states, in the DFT code, 3 runs (180 atoms): 31 to 43 s each on one H200.", "r²SCAN relaxation, 3 runs (180 atoms): 256 to 288 s each on 32 vCPUs (AMD EPYC)."]}